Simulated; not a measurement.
{"material": "P4/mbm Nb₃Si₂(110) on Pm-3m SrTiO₃(110)", "family": "metals on semiconductors and insulators", "design": {"substrate": "SrTiO3", "film": "Nb3Si2", "fit": 1}, "method": "One abrupt interface between two stoichiometric slabs in vacuum, at 0 K, with the film strained to the substrate. Indices are on the axes of each space group's standard setting. Each crystal was relaxed beforehand in r²SCAN+rVV10 in VASP. The learned potential PET-MAD ranked its faces and endings, and with D3 chose the arrangement, and but for magnetic metals and some other magnets set the film's thinning and inner displacements and each slab's far face, which DFT holds as they are. r²SCAN+rVV10 in our DFT code (PAW, 480 eV, dipole correction) relaxed up to 6 Å on each side of the interface, and the same atoms of each slab alone, for up to three pairs of endings. The values are those of the pair with the highest work of separation less the cost of its two cuts, which is the potential's less what the bare slabs gain in DFT. Band edges are those of the unstrained bulk crystals in HSE06, plus any spin–orbit shift from r²SCAN in VASP, lined up by the atoms' potentials in each slab's middle, and followed to the interface along any field there.", "check_against_measurements": {"summary": "The barriers were compared with published measurements on 249 pairs, whatever face was measured and with a pair's two barriers related by its measured gap, and were 0.45 eV off for electrons and 0.53 for holes (root mean square), with the largest misses on wide gaps. Their differences between two substrates under one metal beat predicting none, though for electrons only narrowly without the gaps of over 5 eV, but those between two metals on one substrate didn't: they were 0.44 eV off against 0.38, though 70% of those measured at 0.2 eV or more had the right sign. The works were compared with those of 62 pairs, mostly from liquid drops on ceramics or glass and then raised by 28% (the median by which the solid metals' calculated surface energies exceed their liquids' measured surface tensions), and were 0.76 J/m² too high on average, most of all on nitrides, SiC and diamond, and their differences were worse than predicting none (1.04 against 0.54 J/m²). The dipole is unchecked. Where two metals' barriers were calculated to differ by 0.65 eV or more, the measured difference was typically a third of that, so a ranking of metals is the calculation's, and may not hold in real contacts. The 25 electron barriers that were calculated at 0.6 eV or less, with 1.5 eV or more for holes, were 0.5 eV too low on average. About a fifth of the library was added after this comparison: most of its magnets, ordered alloys and semimetals, every crystal of over 24 atoms, and those with Pr, Nd or a noble gas. Eleven electron barriers with those metals, seven of them Cr's, were then 0.77 eV off, or 0.43 without Cr on BN, which was 2.2 eV too low. Three more were stopped unfinished.", "properties": {"electron barrier": {"bar": "missed, with an error in a change of substrate of 0.63 eV, against a bar of 0.40 and 1.31 for predicting no change", "least_change_taken_as_resolved": "0.65 eV"}, "hole barrier": {"bar": "missed, with an error in a change of substrate of 0.80 eV, against a bar of 0.40 and 1.71 for predicting no change", "least_change_taken_as_resolved": "0.8 eV"}}, "failed": {"a barrier's change between two metals on one substrate": "an error of 0.44 eV, against a bar of 0.40 and 0.38 for predicting no change", "work of separation": "an error in a change of 1.04 J/m², against a bar of 0.45 and 0.54 for predicting no change"}}, "known_limit": "Against measurements of liquid metals on crystals with a gap, this method's works of separation did worse than predicting no change. They are those of ideal, clean faces, and can be many times the measured ones, above all on diamond, SiC and nitrides.", "warnings": ["Nothing tests how far the two crystals would react in time, or whether this interface could be grown. Other faces, endings or oxygen contents can give very different values."], "caution": "Some of these results are doubtful; see the notes after them.", "substrate": {"formula": "SrTiO3", "space_group": "Pm-3m", "lattice_lengths_A": [3.902, 3.902, 3.902], "face": "(110)", "cells_in_the_ending": 1, "outer_planes_before_relaxing": "O, SrTiO at 1.4 Å, O₂ at 2.8 Å (the cut goes through a plane of O₂, and leaves it partly filled, with O)", "on_the_relaxed_bare_face": "each element's outermost atom lies at a depth of 0.0 Å for O, 1.0 Å for Ti and 1.0 Å for Sr", "hse06_gap_eV": 3.34, "r2scan_rvv10_gap_without_spin_orbit_coupling_eV": 2.27, "spin_orbit_coupling_included": true, "bare_ionisation_energy_eV": 7.16, "bare_electron_affinity_eV": 3.83}, "film": {"formula": "Nb3Si2", "space_group": "P4/mbm", "lattice_lengths_A": [6.72, 6.72, 3.497], "face": "(110)", "cells_in_the_ending": 1, "outer_planes_before_relaxing": "Si, Nb at 0.4 Å, Nb₂ at 1.2 Å, Nb at 1.9 Å", "on_the_relaxed_bare_face": "each element's outermost atom lies at a depth of 0.0 Å for Si and 0.6 Å for Nb", "note": "The lattice lengths are the unstrained crystal's, and the bare levels the strained film's.", "bare_work_function_eV": 4.64}, "fit": "2 cells of Nb₃Si₂(110) on 3 of SrTiO₃(110), with [001] along [1-11], in 64.6 Å² and 165 atoms; the film is strained by +0.6% and −3.4% in the plane and +1.2% along its normal", "values": {"electron_barrier_eV": 0.09, "hole_barrier_eV": 3.24, "work_of_separation_J_per_m2": 2.18, "shortest_distance_across_A": 1.67, "interface_dipole_eV": 0.72}, "standard_errors": {"electron_barrier_eV": 0.2, "hole_barrier_eV": 0.2, "interface_dipole_eV": 0.2}, "definitions": {"electron_barrier_eV": "The substrate's conduction edge less the Fermi level.", "hole_barrier_eV": "The Fermi level less the substrate's valence edge.", "work_of_separation_J_per_m2": "The energy to part the interface into two relaxed slabs, with the film still strained.", "shortest_distance_across_A": "The shortest distance between an atom of the substrate and one of the film.", "interface_dipole_eV": "How far joining raises the film's levels against the substrate's, from where a common vacuum level puts them.", "standard_errors": "Rough allowances for tied endings, a field in a slab, charge in r²SCAN's bands or a semimetal's gap on the k-mesh. They aren't statistical, and leave out the method's own error."}, "search": ["the learned potential PET-MAD, with D3's dispersion, relaxed 48 placings of 3 pairs of endings, and has a work of separation of 2.35 J/m² for this one", "SrTiO₃ ends, before relaxing and in one cell of its face, in O, SrTiO at 1.4 Å, O₂ at 2.8 Å (the cut goes through a plane of O₂, and leaves it partly filled, with O)", "Nb₃Si₂ ends, before relaxing and in one cell of its face, in Si, Nb at 0.4 Å, Nb₂ at 1.2 Å, Nb at 1.9 Å"], "other_endings": ["in the same DFT with Nb₃Si₂ ending in Nb₂Si₂, Si at 1.2 Å, Nb at 1.6 Å, Nb₂ at 2.4 Å, which ranks 0.76 J/m² behind: electron barrier 0.12 eV, hole barrier 3.22 eV, dipole +0.50 eV and work of separation 1.40 J/m², with a bare work function of 4.44 eV for Nb₃Si₂ and Si–O nearest across (its joined cell's furthest atom, of O, moved 0.78 Å; less sure, for charge in r²SCAN's own bands)", "in the same DFT with Nb₃Si₂ ending in NbSi, Si at 1.2 Å, Nb at 1.6 Å, Nb₂ at 2.4 Å (the cut goes through a plane of Nb₂Si₂, and leaves it partly filled, with NbSi), which ranks 0.94 J/m² behind: electron barrier 0.14 eV, hole barrier 3.19 eV, dipole +0.52 eV and work of separation 1.25 J/m², with a bare work function of 4.49 eV for Nb₃Si₂ and Si–O nearest across (its joined cell's furthest atom, of O, moved 0.71 Å; less sure, for charge in r²SCAN's own bands)"], "bonding": "shortest distance across 1.67 Å (Si–O, the film's atom first); contacts within 1.17 times their covalent radii and 0.7 Å of both atoms' shortest: Si–O 1.5 per nm² at 1.67 Å, Nb–O 10.8 per nm² at 2.08–2.63 Å, Si–Ti 1.5 per nm² at 2.78 Å, Si–Sr 1.5 per nm² at 3.12 Å", "structure": {"cell_A": [[3.902, 5.518, 0.0], [-7.804, 5.518, 0.0], [0.0, 0.0, 46.08]], "symbols": "O Sr Ti O O O Sr Ti O O O Sr Ti O O O Sr Ti O O O Sr Ti O O O Sr Ti O O O Sr Ti O O O Sr Ti O O O Sr Ti O O O Sr Ti O O O Sr Ti O O O Sr Ti O O O Sr Ti O O O Sr Ti O O O Sr Ti O O O Sr Ti O O O Sr Ti O O O Sr Ti O O O Sr Ti O O O Sr Ti O O O Sr Ti O O Nb Nb Si Si Si Nb Nb Nb Nb Si Nb Nb Si Si Si Nb Nb Nb Nb Si Nb Nb Si Si Si Nb Nb Nb Nb Si Nb Nb Si Si Si Nb Nb Nb Nb Si Nb Nb Si Si Si Nb Nb Nb Nb Si Nb Nb Si Si Si Nb Nb Nb Nb Si", "substrate_atoms": 105, "positions_from_the_learned_potential_A": [[-5.85, 4.44, 6.51], [-3.9, 5.59, 7.6], [-1.95, 8.55, 7.54], [-3.9, 8.12, 7.42], [-1.95, 6.72, 8.83], [-1.95, 9.48, 9.09], [-3.9, 8.31, 10.37], [-1.95, 5.58, 10.32], [-3.9, 5.5, 10.33], [-5.85, 4.14, 11.71], [-1.95, 6.9, 11.71], [-3.9, 5.52, 13.09], [-1.95, 8.28, 13.09], [-3.9, 8.28, 13.09], [-1.95, 6.9, 14.47], [-5.85, 4.14, 14.47], [-3.9, 8.28, 15.85], [-1.95, 5.52, 15.85], [-3.9, 5.52, 15.85], [-5.85, 4.14, 17.23], [-1.95, 6.9, 17.23], [-3.9, 5.52, 18.61], [-1.95, 8.28, 18.61], [-3.9, 8.28, 18.61], [-1.95, 6.93, 20.06], [-5.86, 4.19, 19.96], [-3.87, 8.27, 21.28], [-1.94, 5.5, 21.37], [-3.88, 5.53, 21.39], [-1.92, 9.58, 22.62], [-1.92, 6.83, 22.88], [-3.88, 5.49, 23.96], [-1.92, 8.29, 24.04], [-3.93, 8.34, 23.89], [-5.83, 4.56, 25.21], [1.95, 4.44, 6.51], [0.0, 0.07, 7.6], [1.95, 3.03, 7.54], [0.0, 2.6, 7.42], [-5.85, 6.72, 8.83], [1.95, 3.96, 9.09], [0.0, 2.79, 10.37], [-5.85, 5.58, 10.32], [-3.9, 11.02, 10.33], [1.95, 4.14, 11.71], [-5.85, 6.9, 11.71], [0.0, 0.0, 13.09], [1.95, 2.76, 13.09], [0.0, 2.76, 13.09], [-5.85, 6.9, 14.47], [1.95, 4.14, 14.47], [0.0, 2.76, 15.85], [-5.85, 5.52, 15.85], [0.0, 0.0, 15.85], [1.95, 4.14, 17.23], [-5.85, 6.9, 17.23], [0.0, 0.0, 18.61], [1.95, 2.76, 18.61], [0.0, 2.76, 18.61], [-5.86, 6.95, 20.07], [1.94, 4.16, 20.03], [-0.01, 2.75, 21.32], [-5.86, 5.49, 21.34], [3.88, 5.5, 21.42], [1.77, 4.1, 22.8], [-5.89, 6.78, 22.91], [-3.86, 10.98, 24.02], [-5.77, 8.29, 24.02], [0.04, 2.59, 24.44], [2.01, 3.9, 25.65], [-1.95, 4.44, 6.51], [0.0, 5.59, 7.6], [-1.95, 3.03, 7.54], [0.0, 8.12, 7.42], [1.95, 6.72, 8.83], [-1.95, 3.96, 9.09], [-3.9, 2.79, 10.37], [1.95, 5.58, 10.32], [0.0, 5.5, 10.33], [-1.95, 4.14, 11.71], [-1.95, 1.38, 11.71], [0.0, 5.52, 13.09], [-1.95, 2.76, 13.09], [-3.9, 2.76, 13.09], [-1.95, 1.38, 14.47], [-1.95, 4.14, 14.47], [-3.9, 2.76, 15.85], [1.95, 5.52, 15.85], [0.0, 5.52, 15.85], [-1.95, 4.14, 17.23], [-1.95, 1.38, 17.23], [0.0, 5.52, 18.61], [-1.95, 2.76, 18.61], [-3.9, 2.76, 18.61], [-1.94, 1.42, 20.08], [-1.93, 4.13, 20.05], [-3.89, 2.76, 21.34], [1.94, 5.53, 21.34], [0.0, 5.57, 21.4], [-1.88, 4.12, 22.9], [1.98, 6.82, 22.97], [-0.07, 5.47, 24.05], [-1.97, 2.66, 24.25], [0.0, 8.26, 24.14], [-1.55, 3.96, 25.99], [-4.39, 10.13, 39.16], [0.61, 6.6, 39.16], [-3.84, 7.67, 39.57], [-1.9, 6.3, 39.56], [1.03, 4.23, 38.32], [-1.89, 8.37, 37.81], [-0.92, 5.61, 37.06], [-4.82, 8.37, 37.06], [2.01, 5.61, 36.27], [-2.87, 6.99, 35.87], [-0.55, 7.42, 34.66], [-3.24, 9.32, 34.66], [0.05, 4.91, 34.66], [2.02, 3.55, 34.66], [-2.87, 6.99, 33.45], [2.01, 5.61, 33.01], [-4.82, 8.37, 32.26], [-0.92, 5.61, 32.26], [-1.89, 8.37, 31.54], [1.04, 4.24, 31.08], [-4.46, 10.19, 29.89], [0.68, 6.55, 29.87], [-3.89, 7.68, 29.89], [-1.89, 6.26, 29.88], [1.01, 4.16, 28.67], [-1.93, 8.36, 28.45], [-0.95, 5.49, 27.46], [-4.8, 8.4, 27.41], [1.99, 5.59, 26.92], [-2.66, 7.08, 26.35], [-6.34, 7.38, 39.16], [-1.34, 3.84, 39.16], [-5.79, 4.91, 39.57], [-3.85, 3.54, 39.56], [-0.92, 1.47, 38.32], [-3.85, 5.61, 37.81], [-2.87, 2.85, 37.06], [-6.77, 5.61, 37.06], [0.06, 2.85, 36.27], [-4.82, 4.23, 35.87], [-2.5, 4.66, 34.66], [-5.19, 6.56, 34.66], [-1.9, 2.15, 34.66], [0.06, 0.79, 34.66], [-4.82, 4.23, 33.45], [0.06, 2.85, 33.01], [-6.77, 5.61, 32.26], [-2.87, 2.85, 32.26], [-3.84, 5.6, 31.54], [-0.92, 1.46, 31.07], [-6.4, 7.42, 29.9], [-1.28, 3.8, 29.91], [-5.8, 4.95, 29.89], [-3.81, 3.55, 29.84], [-0.88, 1.55, 28.64], [-3.87, 5.67, 28.25], [-2.78, 2.9, 27.36], [-6.82, 5.64, 27.49], [0.21, 2.76, 26.58], [-4.93, 4.08, 26.55]], "relaxed_positions_A": [[-5.85, 4.44, 6.51], [-3.9, 5.59, 7.6], [-1.95, 8.55, 7.54], [-3.9, 8.12, 7.42], [-1.95, 6.72, 8.83], [-1.95, 9.48, 9.09], [-3.9, 8.31, 10.37], [-1.95, 5.58, 10.32], [-3.9, 5.5, 10.33], [-5.85, 4.14, 11.71], [-1.95, 6.9, 11.71], [-3.9, 5.52, 13.09], [-1.95, 8.28, 13.09], [-3.9, 8.28, 13.09], [-1.95, 6.9, 14.47], [-5.85, 4.14, 14.47], [-3.9, 8.28, 15.85], [-1.95, 5.52, 15.85], [-3.9, 5.52, 15.85], [-5.85, 4.14, 17.23], [-1.95, 6.9, 17.23], [-3.9, 5.52, 18.61], [-1.95, 8.28, 18.61], [-3.9, 8.28, 18.61], [-1.95, 6.94, 20.07], [-5.85, 4.2, 19.95], [-3.89, 8.28, 21.27], [-1.93, 5.52, 21.35], [-3.88, 5.53, 21.41], [-1.9, 9.54, 22.6], [-1.91, 6.79, 22.89], [-3.86, 5.5, 23.97], [-1.95, 8.3, 23.99], [-3.92, 8.33, 23.85], [-5.78, 4.47, 25.16], [1.95, 4.44, 6.51], [0.0, 0.07, 7.6], [1.95, 3.03, 7.54], [0.0, 2.6, 7.42], [-5.85, 6.72, 8.83], [1.95, 3.96, 9.09], [0.0, 2.79, 10.37], [-5.85, 5.58, 10.32], [-3.9, 11.02, 10.33], [1.95, 4.14, 11.71], [-5.85, 6.9, 11.71], [0.0, 0.0, 13.09], [1.95, 2.76, 13.09], [0.0, 2.76, 13.09], [-5.85, 6.9, 14.47], [1.95, 4.14, 14.47], [0.0, 2.76, 15.85], [-5.85, 5.52, 15.85], [0.0, 0.0, 15.85], [1.95, 4.14, 17.23], [-5.85, 6.9, 17.23], [0.0, 0.0, 18.61], [1.95, 2.76, 18.61], [0.0, 2.76, 18.61], [-5.87, 6.96, 20.08], [1.94, 4.17, 20.02], [-0.01, 2.74, 21.32], [-5.85, 5.5, 21.34], [3.88, 5.48, 21.43], [1.75, 4.09, 22.8], [-5.9, 6.77, 22.94], [-3.87, 10.98, 24.05], [-5.78, 8.3, 24.06], [0.05, 2.56, 24.53], [2.09, 4.02, 25.6], [-1.95, 4.44, 6.51], [0.0, 5.59, 7.6], [-1.95, 3.03, 7.54], [0.0, 8.12, 7.42], [1.95, 6.72, 8.83], [-1.95, 3.96, 9.09], [-3.9, 2.79, 10.37], [1.95, 5.58, 10.32], [0.0, 5.5, 10.33], [-1.95, 4.14, 11.71], [-1.95, 1.38, 11.71], [0.0, 5.52, 13.09], [-1.95, 2.76, 13.09], [-3.9, 2.76, 13.09], [-1.95, 1.38, 14.47], [-1.95, 4.14, 14.47], [-3.9, 2.76, 15.85], [1.95, 5.52, 15.85], [0.0, 5.52, 15.85], [-1.95, 4.14, 17.23], [-1.95, 1.38, 17.23], [0.0, 5.52, 18.61], [-1.95, 2.76, 18.61], [-3.9, 2.76, 18.61], [-1.93, 1.42, 20.09], [-1.93, 4.13, 20.05], [-3.89, 2.76, 21.32], [1.94, 5.51, 21.35], [0.01, 5.58, 21.39], [-1.84, 4.1, 22.93], [2.01, 6.82, 22.99], [-0.04, 5.49, 24.07], [-1.98, 2.7, 24.21], [0.01, 8.24, 24.12], [-1.57, 4.0, 25.94], [-4.43, 10.13, 39.24], [0.57, 6.6, 39.24], [-3.88, 7.67, 39.65], [-1.94, 6.3, 39.64], [0.99, 4.22, 38.4], [-1.93, 8.37, 37.89], [-0.96, 5.61, 37.14], [-4.86, 8.36, 37.14], [1.97, 5.61, 36.35], [-2.91, 6.99, 35.95], [-0.59, 7.42, 34.74], [-3.27, 9.31, 34.75], [0.01, 4.91, 34.74], [1.98, 3.55, 34.74], [-2.91, 6.99, 33.53], [1.97, 5.61, 33.09], [-4.86, 8.37, 32.34], [-0.96, 5.61, 32.34], [-1.93, 8.36, 31.62], [0.99, 4.23, 31.13], [-4.51, 10.19, 29.93], [0.64, 6.54, 29.91], [-3.93, 7.69, 29.93], [-1.91, 6.27, 29.94], [0.97, 4.15, 28.69], [-1.95, 8.36, 28.49], [-1.03, 5.49, 27.47], [-4.86, 8.4, 27.38], [1.99, 5.58, 26.98], [-2.74, 7.12, 26.39], [-6.38, 7.37, 39.24], [-1.38, 3.84, 39.24], [-5.83, 4.91, 39.65], [-3.89, 3.54, 39.64], [-0.96, 1.47, 38.4], [-3.89, 5.61, 37.89], [-2.91, 2.85, 37.14], [-6.81, 5.61, 37.14], [0.02, 2.85, 36.35], [-4.86, 4.23, 35.95], [-2.54, 4.66, 34.74], [-5.23, 6.56, 34.75], [-1.94, 2.15, 34.74], [0.03, 0.79, 34.74], [-4.86, 4.23, 33.53], [0.02, 2.85, 33.09], [-6.81, 5.61, 32.34], [-2.91, 2.85, 32.34], [-3.87, 5.6, 31.6], [-0.96, 1.46, 31.14], [-6.45, 7.4, 29.96], [-1.32, 3.8, 29.95], [-5.85, 4.93, 29.98], [-3.84, 3.52, 29.9], [-0.95, 1.54, 28.72], [-3.89, 5.64, 28.34], [-2.84, 2.88, 27.36], [-6.81, 5.66, 27.62], [0.06, 2.73, 26.65], [-4.96, 4.1, 26.56]], "largest_force_eV_per_A": 0.052}, "notes_on_the_results": {"warnings": ["SrTiO₃'s bare levels, and so the dipole, are those of its partly filled plane, and may be far from a real surface's. So may the line-up, where the crystals hardly bond.", "The Fermi level has reached r²SCAN's own conduction band, whose carriers hold it back, so the barriers are less sure. The edges are read just behind the relaxed atoms."]}, "run_times": ["structure search with the learned potential PET-MAD and D3 (165 atoms): 560 s on 16 vCPUs (AMD EPYC).", "r²SCAN+rVV10 potentials and edges of a bulk crystal in our DFT code (5 atoms): 4 s on 16 vCPUs (AMD EPYC).", "HSE06 band edges of a bulk crystal in our DFT code (5 atoms): 5 s on 16 vCPUs (Intel Xeon).", "r²SCAN+rVV10 relaxation of a slab in our DFT code, 7 runs (60 to 165 atoms): 59 to 858 s each on 16 vCPUs (AMD EPYC, Intel Xeon).", "r²SCAN+rVV10 single point of a slab in our DFT code, 3 runs (165 atoms): 231 to 234 s each on 60 vCPUs (AMD EPYC, Intel Xeon).", "r²SCAN+rVV10 single point of a slab in our DFT code, 4 runs (60 to 105 atoms): 47 to 198 s each on 16 vCPUs (AMD EPYC, Intel Xeon)."]}